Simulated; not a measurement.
{"series": "The wires of NiAl (CsCl type) along [100]", "what_changes": "the diameter, and with it the cross-section's shape and any surplus element", "about": "These values are gathered from the members' own records, and the series may have further members that aren't given here. A pair of members is compared in the methods that have both. The methods disagree on it if two put it in opposite orders, each by more than any stated margin, and it's otherwise too close to tell if one is within that margin. Signs are counted likewise. A percentage is null where the mean size is within the margin. Agreement between methods doesn't show that they're right.", "quantities": [{"quantity": "the ballistic conductance per area along [100], in 1/(fΩ m²)", "methods_and_checks": ["Plane-wave DFT in VASP, for perfect, free-standing cuts through the crystal, relaxed in r²SCAN in their shortest repeat, and scaled to each other method's lattice. Sizes are nominal. The ballistic conductance counts the open channels at 300 K, and isn't a resistivity. It hasn't been checked against measurements."], "members": [{"member": "0.46 nm, of Al2Ni2", "note": "The density hadn't fully settled in the relaxation's last step, so the structure and the moments that are listed with it are less sure. It has moments in r²SCAN, unlike the bulk in these runs. r²SCAN tends to overestimate a metal's moments, so they may be too large or spurious. Its moments gain only 13 meV, on few k-points, and weren't checked on denser ones, which removed some such gains in other wires.", "r²SCAN": 1.7, "PBEsol": 2.04, "RPBE": 1.81}, {"member": "0.56 nm, of Al3Ni3", "note": "It has moments in r²SCAN, unlike the bulk in these runs. r²SCAN tends to overestimate a metal's moments, so they may be too large or spurious. The methods differ by over half on the largest moment, which is part of their spread. Its moments gain only 24 meV, on few k-points, and weren't checked on denser ones, which removed some such gains in other wires.", "r²SCAN": 1.11, "PBEsol": 1.56, "RPBE": 1.5}, {"member": "0.79 nm, of Al6Ni6", "note": "It has moments in r²SCAN, unlike the bulk in these runs. r²SCAN tends to overestimate a metal's moments, so they may be too large or spurious. The methods differ by over half on the largest moment, which is part of their spread. Its moments gain only 20 meV, on few k-points, and weren't checked on denser ones, which removed some such gains in other wires.", "r²SCAN": 1.02, "PBEsol": 1.08, "RPBE": 1.04}, {"member": "0.91 nm, of Al8Ni8", "note": "It has moments in r²SCAN, unlike the bulk in these runs. r²SCAN tends to overestimate a metal's moments, so they may be too large or spurious. The methods differ by over half on the largest moment, which is part of their spread. In r²SCAN two starts ended in different states of the spins, and this is the lowest that we found. ", "r²SCAN": 1.04, "PBEsol": 1.28, "RPBE": 1.19}, {"member": "1.29 nm, of Al16Ni16", "r²SCAN": 0.895, "PBEsol": 0.905, "RPBE": 0.861}, {"member": "1.71 nm, of Al28Ni28", "r²SCAN": 0.815, "PBEsol": 0.809, "RPBE": 0.772}, {"member": "2.14 nm, of Al44Ni44", "r²SCAN": 0.848, "PBEsol": 0.862, "RPBE": 0.84}, {"member": "2.33 nm, of Al52Ni52", "r²SCAN": 0.768, "PBEsol": 0.767, "RPBE": 0.732}], "agreement": {"margin": 0.03, "all methods": {"on_each_member's_sign": {"agree": 8, "disagree": 0}, "on_each_pair's_order": {"agree": 26, "disagree": 0, "too_close_to_tell": 2}}, "PBEsol against r²SCAN": {"on_each_member's_sign": {"agree": 8, "disagree": 0}, "on_each_pair's_order": {"agree": 27, "disagree": 0, "too_close_to_tell": 1}, "mean_difference": 0.138, "mean_absolute_difference_as_percent_of_the_mean_size": 13.7, "mean_absolute_difference_in_changes_between_members_as_percent_of_their_mean_size": 64.7}, "RPBE against r²SCAN": {"on_each_member's_sign": {"agree": 8, "disagree": 0}, "on_each_pair's_order": {"agree": 26, "disagree": 0, "too_close_to_tell": 2}, "mean_difference": 0.0686, "mean_absolute_difference_as_percent_of_the_mean_size": 9.7, "mean_absolute_difference_in_changes_between_members_as_percent_of_their_mean_size": 50.8}}}, {"quantity": "the excess energy over the bulk and any surplus element, for the nominal surface, in J/m²", "methods_and_checks": ["Plane-wave DFT in VASP, for perfect, free-standing cuts through the crystal, relaxed in r²SCAN in their shortest repeat, and scaled to each other method's lattice. Sizes are nominal. The ballistic conductance counts the open channels at 300 K, and isn't a resistivity. It hasn't been checked against measurements."], "members": [{"member": "0.46 nm, of Al2Ni2", "note": "The density hadn't fully settled in the relaxation's last step, so the structure and the moments that are listed with it are less sure. It has moments in r²SCAN, unlike the bulk in these runs. r²SCAN tends to overestimate a metal's moments, so they may be too large or spurious. Its moments gain only 13 meV, on few k-points, and weren't checked on denser ones, which removed some such gains in other wires.", "r²SCAN": 2.48, "PBEsol": 2.5, "RPBE": 1.98}, {"member": "0.56 nm, of Al3Ni3", "note": "It has moments in r²SCAN, unlike the bulk in these runs. r²SCAN tends to overestimate a metal's moments, so they may be too large or spurious. The methods differ by over half on the largest moment, which is part of their spread. Its moments gain only 24 meV, on few k-points, and weren't checked on denser ones, which removed some such gains in other wires.", "r²SCAN": 2.41, "PBEsol": 2.44, "RPBE": 1.92}, {"member": "0.79 nm, of Al6Ni6", "note": "It has moments in r²SCAN, unlike the bulk in these runs. r²SCAN tends to overestimate a metal's moments, so they may be too large or spurious. The methods differ by over half on the largest moment, which is part of their spread. Its moments gain only 20 meV, on few k-points, and weren't checked on denser ones, which removed some such gains in other wires.", "r²SCAN": 2.29, "PBEsol": 2.32, "RPBE": 1.84}, {"member": "0.91 nm, of Al8Ni8", "note": "It has moments in r²SCAN, unlike the bulk in these runs. r²SCAN tends to overestimate a metal's moments, so they may be too large or spurious. The methods differ by over half on the largest moment, which is part of their spread. In r²SCAN two starts ended in different states of the spins, and this is the lowest that we found. ", "r²SCAN": 2.23, "PBEsol": 2.26, "RPBE": 1.8}, {"member": "1.29 nm, of Al16Ni16", "r²SCAN": 2.28, "PBEsol": 2.3, "RPBE": 1.84}, {"member": "1.71 nm, of Al28Ni28", "r²SCAN": 2.27, "PBEsol": 2.29, "RPBE": 1.83}, {"member": "2.14 nm, of Al44Ni44", "r²SCAN": 2.24, "PBEsol": 2.26, "RPBE": 1.81}, {"member": "2.33 nm, of Al52Ni52", "r²SCAN": 2.25, "PBEsol": 2.27, "RPBE": 1.82}], "agreement": {"margin": 0.03, "all methods": {"on_each_member's_sign": {"agree": 8, "disagree": 0}, "on_each_pair's_order": {"agree": 15, "disagree": 0, "too_close_to_tell": 13}}, "PBEsol against r²SCAN": {"on_each_member's_sign": {"agree": 8, "disagree": 0}, "on_each_pair's_order": {"agree": 18, "disagree": 0, "too_close_to_tell": 10}, "mean_difference": 0.0237, "mean_absolute_difference_as_percent_of_the_mean_size": 1.0, "mean_absolute_difference_in_changes_between_members_as_percent_of_their_mean_size": 5.5}, "RPBE against r²SCAN": {"on_each_member's_sign": {"agree": 8, "disagree": 0}, "on_each_pair's_order": {"agree": 15, "disagree": 0, "too_close_to_tell": 13}, "mean_difference": -0.451, "mean_absolute_difference_as_percent_of_the_mean_size": 19.6, "mean_absolute_difference_in_changes_between_members_as_percent_of_their_mean_size": 31.1}}}]}